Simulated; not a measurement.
{"material": "P4/mbm V₃B₂(110) on P4₂/nmc HfO₂(100)", "family": "metals on semiconductors and insulators", "design": {"substrate": "HfO2 P4_2/nmc", "film": "V3B2", "fit": 1}, "method": "One abrupt interface between two stoichiometric slabs in vacuum, at 0 K, with the film strained to the substrate. Indices are on the axes of each space group's standard setting. Each crystal was relaxed beforehand in r²SCAN+rVV10 in VASP. The learned potential PET-MAD ranked its faces and endings, and with D3 chose the arrangement, and but for magnetic metals and some other magnets set the film's thinning and inner displacements and each slab's far face, which DFT holds as they are. r²SCAN+rVV10 in our DFT code (PAW, 480 eV, dipole correction) relaxed up to 6 Å on each side of the interface, and the same atoms of each slab alone, for up to three pairs of endings. The values are those of the pair with the highest work of separation less the cost of its two cuts, which is the potential's less what the bare slabs gain in DFT. Band edges are those of the unstrained bulk crystals in HSE06, plus any spin–orbit shift from r²SCAN in VASP, lined up by the atoms' potentials in each slab's middle, and followed to the interface along any field there.", "check_against_measurements": {"summary": "The barriers were compared with published measurements on 249 pairs, whatever face was measured and with a pair's two barriers related by its measured gap, and were 0.45 eV off for electrons and 0.53 for holes (root mean square), with the largest misses on wide gaps. Their differences between two substrates under one metal beat predicting none, though for electrons only narrowly without the gaps of over 5 eV, but those between two metals on one substrate didn't: they were 0.44 eV off against 0.38, though 70% of those measured at 0.2 eV or more had the right sign. The works were compared with those of 62 pairs, mostly from liquid drops on ceramics or glass and then raised by 28% (the median by which the solid metals' calculated surface energies exceed their liquids' measured surface tensions), and were 0.76 J/m² too high on average, most of all on nitrides, SiC and diamond, and their differences were worse than predicting none (1.04 against 0.54 J/m²). The dipole is unchecked. Where two metals' barriers were calculated to differ by 0.65 eV or more, the measured difference was typically a third of that, so a ranking of metals is the calculation's, and may not hold in real contacts. The 25 electron barriers that were calculated at 0.6 eV or less, with 1.5 eV or more for holes, were 0.5 eV too low on average. About a fifth of the library was added after this comparison: most of its magnets, ordered alloys and semimetals, every crystal of over 24 atoms, and those with Pr, Nd or a noble gas. Eleven electron barriers with those metals, seven of them Cr's, were then 0.77 eV off, or 0.43 without Cr on BN, which was 2.2 eV too low. Three more were stopped unfinished.", "properties": {"electron barrier": {"bar": "missed, with an error in a change of substrate of 0.63 eV, against a bar of 0.40 and 1.31 for predicting no change", "least_change_taken_as_resolved": "0.65 eV"}, "hole barrier": {"bar": "missed, with an error in a change of substrate of 0.80 eV, against a bar of 0.40 and 1.71 for predicting no change", "least_change_taken_as_resolved": "0.8 eV"}}, "failed": {"a barrier's change between two metals on one substrate": "an error of 0.44 eV, against a bar of 0.40 and 0.38 for predicting no change", "work of separation": "an error in a change of 1.04 J/m², against a bar of 0.45 and 0.54 for predicting no change"}}, "known_limit": "Against measurements of liquid metals on crystals with a gap, this method's works of separation did worse than predicting no change. They are those of ideal, clean faces, and can be many times the measured ones, above all on diamond, SiC and nitrides.", "warnings": ["Nothing tests how far the two crystals would react in time, or whether this interface could be grown. Other faces, endings or oxygen contents can give very different values."], "caution": "Some of these results are doubtful; see the notes after them.", "substrate": {"formula": "HfO2", "space_group": "P4_2/nmc", "lattice_lengths_A": [3.564, 3.564, 5.152], "face": "(100)", "cells_in_the_ending": 1, "outer_planes_before_relaxing": "HfO₂, HfO₂ at 1.8 Å", "on_the_relaxed_bare_face": "each element's outermost atom lies at a depth of 0.0 Å for O and 0.3 Å for Hf", "hse06_gap_eV": 6.3, "r2scan_rvv10_gap_without_spin_orbit_coupling_eV": 5.16, "spin_orbit_coupling_included": true, "bare_ionisation_energy_eV": 7.18, "bare_electron_affinity_eV": 0.88}, "film": {"formula": "V3B2", "space_group": "P4/mbm", "lattice_lengths_A": [5.698, 5.698, 3.003], "face": "(110)", "cells_in_the_ending": 1, "outer_planes_before_relaxing": "V, V₂ at 0.6 Å, V at 1.2 Å, B at 1.7 Å", "on_the_relaxed_bare_face": "each element's outermost atom lies at a depth of 0.0 Å for V and 1.6 Å for B", "note": "The lattice lengths are the unstrained crystal's, and the bare levels the strained film's.", "bare_work_function_eV": 4.95}, "fit": "3 cells of V₃B₂(110) on 4 of HfO₂(100), with [001] along [021], in 73.5 Å² and 222 atoms; the film is strained by +3.8% and −2.5% in the plane and −0.2% along its normal", "values": {"electron_barrier_eV": 1.55, "hole_barrier_eV": 4.76, "work_of_separation_J_per_m2": 2.24, "shortest_distance_across_A": 1.92, "interface_dipole_eV": 2.52}, "standard_errors": {}, "definitions": {"electron_barrier_eV": "The substrate's conduction edge less the Fermi level.", "hole_barrier_eV": "The Fermi level less the substrate's valence edge.", "work_of_separation_J_per_m2": "The energy to part the interface into two relaxed slabs, with the film still strained.", "shortest_distance_across_A": "The shortest distance between an atom of the substrate and one of the film.", "interface_dipole_eV": "How far joining raises the film's levels against the substrate's, from where a common vacuum level puts them."}, "search": ["the learned potential PET-MAD, with D3's dispersion, relaxed 32 placings of 3 pairs of endings, and has a work of separation of 2.64 J/m² for this one", "HfO₂ ends, before relaxing and in one cell of its face, in HfO₂, HfO₂ at 1.8 Å", "V₃B₂ ends, before relaxing and in one cell of its face, in V, V₂ at 0.6 Å, V at 1.2 Å, B at 1.7 Å"], "other_endings": ["in the same DFT with V₃B₂ ending in V, V at 0.6 Å, B at 1.1 Å, V₂B₂ at 2.0 Å (the cut goes through a plane of V₂, and leaves it partly filled, with V), which ranks 0.32 J/m² behind: electron barrier 1.90 eV, hole barrier 4.40 eV, dipole +1.18 eV and work of separation 2.05 J/m², with a bare work function of 3.96 eV for V₃B₂ and V–O nearest across (its joined cell's furthest atom, of O, moved 0.74 Å)", "in the same DFT with V₃B₂ ending in B, V₂B₂ at 0.9 Å, B at 1.8 Å, V at 2.3 Å, which ranks 0.58 J/m² behind: electron barrier 2.62 eV, hole barrier 3.68 eV, dipole +1.85 eV and work of separation 1.67 J/m², with a bare work function of 5.36 eV for V₃B₂ and B–O nearest across (its joined cell's furthest atom, of O, moved 0.88 Å)"], "bonding": "shortest distance across 1.92 Å (V–O, the film's atom first); contacts within 1.17 times their covalent radii and 0.7 Å of both atoms' shortest: V–O 13.6 per nm² at 1.92–2.33 Å, V–Hf 5.4 per nm² at 2.65–3.52 Å", "structure": {"cell_A": [[7.128, 5.152, 0.0], [-7.128, 5.152, 0.0], [0.0, 0.0, 44.8]], "symbols": "Hf O O Hf O O Hf O O Hf O O Hf O O Hf O O Hf O O Hf O O Hf O O Hf O O Hf O O Hf O O Hf O O Hf O O Hf O O Hf O O Hf O O Hf O O Hf O O Hf O O Hf O O Hf O O Hf O O Hf O O Hf O O Hf O O Hf O O Hf O O Hf O O Hf O O Hf O O Hf O O Hf O O Hf O O Hf O O Hf O O Hf O O Hf O O Hf O O Hf O O Hf O O Hf O O Hf O O Hf O O B V V B B B V V V V B V V B B B V V V V B V V B B B V V V V B V V B B B V V V V B V V B B B V V V V B V V B B B V V V V B V V B B B V V V V B V V B B B V V V V B V V B B B V V V V", "substrate_atoms": 132, "positions_from_the_learned_potential_A": [[-3.56, 7.2, 7.15], [-1.78, 6.06, 6.81], [-1.78, 8.49, 6.88], [-1.78, 4.68, 8.42], [-3.56, 5.85, 8.66], [3.56, 3.31, 8.71], [-3.56, 7.67, 10.64], [-1.78, 6.72, 10.63], [5.34, 4.14, 10.48], [-1.78, 5.15, 12.32], [-3.56, 6.19, 12.32], [3.56, 3.61, 12.32], [-3.56, 7.73, 14.1], [-1.78, 6.69, 14.1], [5.35, 4.11, 14.1], [-1.78, 5.15, 15.88], [-3.56, 6.19, 15.88], [3.56, 3.61, 15.88], [-3.56, 7.73, 17.66], [-1.78, 6.69, 17.66], [5.35, 4.11, 17.66], [-1.78, 5.15, 19.45], [-3.56, 6.19, 19.45], [3.56, 3.61, 19.45], [-3.53, 7.73, 21.18], [-1.79, 6.62, 21.2], [5.33, 4.0, 21.24], [-1.71, 4.94, 23.09], [-3.07, 6.3, 23.5], [3.39, 3.69, 22.97], [3.53, 2.61, 24.85], [-1.12, 6.41, 25.86], [-1.79, 8.83, 24.59], [-0.0, 2.05, 7.15], [-5.35, 6.06, 6.81], [1.78, 3.34, 6.88], [-5.35, 4.68, 8.42], [0.0, 0.69, 8.66], [-0.0, 3.31, 8.71], [0.0, 2.52, 10.64], [1.78, 1.57, 10.63], [1.78, 4.14, 10.48], [-5.35, 5.15, 12.32], [0.0, 1.04, 12.32], [-0.0, 3.61, 12.32], [0.0, 2.58, 14.1], [1.78, 1.54, 14.1], [1.78, 4.11, 14.1], [-5.35, 5.15, 15.88], [0.0, 1.04, 15.88], [-0.0, 3.61, 15.88], [0.0, 2.58, 17.66], [1.78, 1.54, 17.66], [1.78, 4.11, 17.66], [-5.35, 5.15, 19.45], [0.0, 1.04, 19.45], [-0.0, 3.61, 19.45], [0.01, 2.59, 21.2], [1.82, 1.49, 21.5], [1.71, 4.11, 21.2], [-5.42, 5.14, 23.04], [-0.26, 1.08, 23.26], [0.15, 3.68, 23.09], [0.2, 2.49, 24.84], [1.86, 1.45, 24.5], [1.86, 3.94, 25.06], [-0.0, 7.2, 7.15], [1.78, 6.06, 6.81], [1.78, 8.49, 6.88], [1.78, 4.68, 8.42], [0.0, 5.85, 8.66], [-0.0, 8.47, 8.71], [0.0, 7.67, 10.64], [1.78, 6.72, 10.63], [-5.35, 4.14, 10.48], [1.78, 5.15, 12.32], [-0.0, 6.19, 12.32], [-0.0, 8.77, 12.32], [-0.0, 7.73, 14.1], [1.78, 6.69, 14.1], [-5.35, 4.11, 14.1], [1.78, 5.15, 15.88], [-0.0, 6.19, 15.88], [-0.0, 8.77, 15.88], [-0.0, 7.73, 17.66], [1.78, 6.69, 17.66], [-5.35, 4.11, 17.66], [1.78, 5.15, 19.45], [-0.0, 6.19, 19.45], [-0.0, 8.77, 19.45], [0.02, 7.7, 21.18], [1.82, 6.65, 21.45], [-5.38, 4.08, 21.16], [1.78, 5.1, 23.1], [-0.12, 6.25, 23.18], [0.13, 8.88, 22.94], [0.06, 7.8, 24.74], [1.75, 6.51, 24.84], [-5.37, 3.99, 24.91], [3.56, 7.2, 7.15], [5.35, 6.06, 6.81], [-1.78, 3.34, 6.88], [5.35, 4.68, 8.42], [3.57, 5.85, 8.66], [-3.57, 3.31, 8.71], [3.57, 7.67, 10.64], [-1.78, 1.57, 10.63], [-1.78, 4.14, 10.48], [5.35, 5.15, 12.32], [3.56, 6.19, 12.32], [-3.56, 3.61, 12.32], [-3.56, 2.58, 14.1], [-1.78, 1.54, 14.1], [-1.78, 4.11, 14.1], [5.35, 5.15, 15.88], [3.56, 6.19, 15.88], [-3.56, 3.61, 15.88], [-3.56, 2.58, 17.66], [-1.78, 1.54, 17.66], [-1.78, 4.11, 17.66], [5.35, 5.15, 19.45], [3.56, 6.19, 19.45], [-3.56, 3.61, 19.45], [-3.54, 2.57, 21.15], [-1.79, 1.48, 21.19], [-1.7, 4.02, 21.27], [5.32, 4.95, 23.01], [3.73, 6.24, 23.23], [-3.67, 3.84, 22.86], [3.34, 7.8, 24.54], [-0.85, 1.0, 26.21], [-1.87, 3.53, 24.76], [-1.42, 4.12, 37.99], [-1.78, 2.07, 37.3], [-3.45, 4.45, 37.31], [0.42, 1.44, 37.17], [-5.64, 5.08, 37.18], [-1.42, 4.12, 36.31], [-0.24, 10.13, 35.91], [-2.61, 5.82, 35.27], [-0.24, 2.41, 35.27], [-2.61, 3.26, 34.67], [-6.18, 5.84, 34.17], [0.62, 8.9, 33.27], [-1.09, 1.06, 33.26], [-1.95, 4.88, 33.26], [-0.89, 3.36, 33.26], [-6.18, 5.83, 32.39], [-2.62, 3.26, 31.85], [-0.23, 2.39, 31.28], [-2.62, 5.84, 31.27], [-0.23, 10.12, 30.68], [-1.43, 4.12, 30.19], [-1.76, 2.03, 29.31], [-3.47, 4.49, 29.25], [0.45, 1.39, 29.27], [-5.64, 5.05, 29.18], [-1.41, 4.15, 28.43], [-0.23, 10.09, 27.79], [-2.55, 5.88, 27.22], [-0.28, 2.38, 27.44], [-2.53, 3.34, 26.81], [3.33, 7.55, 37.99], [2.97, 5.51, 37.3], [1.3, 7.88, 37.31], [5.17, 4.88, 37.17], [-0.89, 8.51, 37.18], [3.33, 7.55, 36.31], [-2.61, 8.41, 35.91], [-4.98, 4.1, 35.27], [4.51, 5.85, 35.27], [2.14, 6.69, 34.67], [-1.42, 9.27, 34.17], [-1.76, 7.18, 33.27], [3.66, 4.49, 33.26], [-4.33, 3.16, 33.26], [3.86, 6.79, 33.26], [-1.42, 9.27, 32.39], [2.14, 6.69, 31.84], [4.52, 5.83, 31.27], [-4.99, 4.12, 31.25], [4.51, 3.27, 30.68], [3.32, 7.56, 30.15], [3.0, 5.47, 29.26], [1.29, 7.91, 29.26], [5.18, 4.9, 29.22], [-0.9, 8.54, 29.27], [3.33, 7.57, 28.36], [4.46, 3.29, 27.91], [-5.0, 4.04, 26.96], [4.55, 5.9, 27.16], [2.13, 6.62, 26.8], [0.95, 5.84, 37.99], [0.6, 3.79, 37.3], [-1.07, 6.16, 37.31], [2.8, 3.16, 37.17], [-3.27, 6.8, 37.18], [0.95, 5.83, 36.31], [-4.99, 6.69, 35.91], [-0.23, 7.54, 35.27], [2.13, 4.13, 35.27], [-0.24, 4.98, 34.67], [-3.8, 7.55, 34.17], [-4.13, 5.46, 33.27], [1.28, 2.77, 33.26], [0.42, 6.59, 33.26], [1.48, 5.08, 33.26], [-3.8, 7.55, 32.39], [-0.24, 4.98, 31.86], [2.15, 4.11, 31.27], [-0.23, 7.56, 31.27], [-4.98, 6.68, 30.68], [0.96, 5.83, 30.18], [0.62, 3.75, 29.32], [-1.1, 6.22, 29.32], [2.77, 3.16, 29.24], [-3.29, 6.79, 29.24], [0.96, 5.79, 28.41], [-4.97, 6.7, 27.84], [-0.3, 7.47, 27.39], [2.07, 4.09, 27.08], [-0.24, 4.94, 26.84]], "relaxed_positions_A": [[-3.56, 7.2, 7.15], [-1.78, 6.06, 6.81], [-1.78, 8.49, 6.88], [-1.78, 4.68, 8.42], [-3.56, 5.85, 8.66], [3.56, 3.31, 8.71], [-3.56, 7.67, 10.64], [-1.78, 6.72, 10.63], [5.34, 4.14, 10.48], [-1.78, 5.15, 12.32], [-3.56, 6.19, 12.32], [3.56, 3.61, 12.32], [-3.56, 7.73, 14.1], [-1.78, 6.69, 14.1], [5.35, 4.11, 14.1], [-1.78, 5.15, 15.88], [-3.56, 6.19, 15.88], [3.56, 3.61, 15.88], [-3.56, 7.73, 17.66], [-1.78, 6.69, 17.66], [5.35, 4.11, 17.66], [-1.78, 5.15, 19.45], [-3.56, 6.19, 19.45], [3.56, 3.61, 19.45], [-3.52, 7.74, 21.27], [-1.78, 6.73, 21.03], [5.3, 4.09, 21.26], [-1.74, 4.99, 23.16], [-3.05, 6.49, 23.26], [3.36, 3.81, 22.98], [3.51, 2.65, 24.84], [-1.17, 6.4, 25.77], [-1.8, 8.84, 24.53], [-0.0, 2.05, 7.15], [-5.35, 6.06, 6.81], [1.78, 3.34, 6.88], [-5.35, 4.68, 8.42], [0.0, 0.69, 8.66], [-0.0, 3.31, 8.71], [0.0, 2.52, 10.64], [1.78, 1.57, 10.63], [1.78, 4.14, 10.48], [-5.35, 5.15, 12.32], [0.0, 1.04, 12.32], [0.0, 3.61, 12.32], [0.0, 2.58, 14.1], [1.78, 1.54, 14.1], [1.78, 4.11, 14.1], [-5.35, 5.15, 15.88], [0.0, 1.04, 15.88], [0.0, 3.61, 15.88], [0.0, 2.58, 17.66], [1.78, 1.54, 17.66], [1.78, 4.11, 17.66], [-5.35, 5.15, 19.45], [0.0, 1.04, 19.45], [0.0, 3.61, 19.45], [0.01, 2.64, 21.26], [1.81, 1.52, 21.43], [1.69, 4.14, 21.2], [-5.45, 5.16, 23.02], [-0.28, 1.16, 23.17], [0.15, 3.74, 23.1], [0.21, 2.52, 24.83], [1.88, 1.5, 24.38], [1.83, 3.96, 25.05], [-0.0, 7.2, 7.15], [1.78, 6.06, 6.81], [1.78, 8.49, 6.88], [1.78, 4.68, 8.42], [0.0, 5.85, 8.66], [-0.0, 8.47, 8.71], [0.0, 7.67, 10.64], [1.78, 6.72, 10.63], [-5.35, 4.14, 10.48], [1.78, 5.15, 12.32], [0.0, 6.19, 12.32], [0.0, 8.77, 12.32], [0.0, 7.73, 14.1], [1.78, 6.69, 14.1], [-5.35, 4.11, 14.1], [1.78, 5.15, 15.88], [0.0, 6.19, 15.88], [0.0, 8.77, 15.88], [0.0, 7.73, 17.66], [1.78, 6.69, 17.66], [-5.35, 4.11, 17.66], [1.78, 5.15, 19.45], [0.0, 6.19, 19.45], [0.0, 8.77, 19.45], [0.01, 7.71, 21.22], [1.82, 6.67, 21.4], [-5.37, 4.09, 21.14], [1.76, 5.16, 23.12], [-0.15, 6.33, 23.09], [0.1, 8.94, 22.91], [0.04, 7.84, 24.74], [1.74, 6.55, 24.77], [-5.42, 4.05, 24.87], [3.56, 7.2, 7.15], [5.35, 6.06, 6.81], [-1.78, 3.34, 6.88], [5.35, 4.68, 8.42], [3.57, 5.85, 8.66], [-3.57, 3.31, 8.71], [3.57, 7.67, 10.64], [-1.78, 1.57, 10.63], [-1.78, 4.14, 10.48], [5.35, 5.15, 12.32], [3.56, 6.19, 12.32], [-3.56, 3.61, 12.32], [-3.56, 2.58, 14.1], [-1.78, 1.54, 14.1], [-1.78, 4.11, 14.1], [5.35, 5.15, 15.88], [3.56, 6.19, 15.88], [-3.56, 3.61, 15.88], [-3.56, 2.58, 17.66], [-1.78, 1.54, 17.66], [-1.78, 4.11, 17.66], [5.35, 5.15, 19.45], [3.56, 6.19, 19.45], [-3.56, 3.61, 19.45], [-3.55, 2.6, 21.21], [-1.78, 1.58, 21.1], [-1.69, 4.12, 21.31], [5.29, 5.01, 23.03], [3.74, 6.37, 23.14], [-3.66, 3.95, 22.87], [3.31, 7.88, 24.57], [-1.0, 1.22, 26.13], [-1.84, 3.6, 24.75], [-1.45, 4.11, 38.02], [-1.81, 2.07, 37.34], [-3.48, 4.44, 37.34], [0.39, 1.44, 37.21], [-5.67, 5.07, 37.21], [-1.46, 4.11, 36.34], [-0.27, 10.12, 35.95], [-2.64, 5.82, 35.3], [-0.27, 2.41, 35.3], [-2.64, 3.25, 34.71], [-6.21, 5.83, 34.2], [0.59, 8.89, 33.3], [-1.12, 1.05, 33.3], [-1.99, 4.87, 33.29], [-0.93, 3.35, 33.29], [-6.21, 5.83, 32.42], [-2.65, 3.26, 31.87], [-0.26, 2.39, 31.31], [-2.65, 5.83, 31.29], [-0.26, 10.12, 30.71], [-1.47, 4.12, 30.21], [-1.79, 2.02, 29.33], [-3.5, 4.47, 29.27], [0.41, 1.39, 29.29], [-5.67, 5.04, 29.2], [-1.45, 4.13, 28.44], [-0.28, 10.1, 27.82], [-2.61, 5.88, 27.22], [-0.26, 2.39, 27.46], [-2.54, 3.28, 26.82], [3.3, 7.55, 38.02], [2.94, 5.5, 37.34], [1.27, 7.88, 37.34], [5.14, 4.87, 37.21], [-0.92, 8.51, 37.21], [3.3, 7.55, 36.34], [-2.64, 8.41, 35.95], [-5.01, 4.1, 35.3], [4.48, 5.84, 35.3], [2.11, 6.69, 34.71], [-1.46, 9.27, 34.2], [-1.79, 7.18, 33.3], [3.63, 4.49, 33.3], [-4.36, 3.15, 33.29], [3.83, 6.79, 33.29], [-1.46, 9.27, 32.42], [2.11, 6.69, 31.87], [4.48, 5.83, 31.29], [-5.02, 4.11, 31.27], [4.48, 3.26, 30.71], [3.29, 7.55, 30.17], [2.97, 5.46, 29.28], [1.26, 7.91, 29.27], [5.15, 4.89, 29.25], [-0.93, 8.53, 29.28], [3.3, 7.55, 28.37], [4.45, 3.31, 27.92], [-5.01, 4.06, 27.01], [4.5, 5.87, 27.2], [2.13, 6.61, 26.81], [0.92, 5.83, 38.02], [0.57, 3.79, 37.34], [-1.1, 6.16, 37.34], [2.76, 3.15, 37.21], [-3.3, 6.79, 37.21], [0.92, 5.83, 36.34], [-5.02, 6.69, 35.95], [-0.26, 7.53, 35.3], [2.1, 4.13, 35.3], [-0.27, 4.97, 34.71], [-3.83, 7.55, 34.2], [-4.17, 5.46, 33.3], [1.25, 2.77, 33.3], [0.39, 6.59, 33.29], [1.45, 5.07, 33.29], [-3.83, 7.55, 32.42], [-0.27, 4.97, 31.88], [2.11, 4.11, 31.29], [-0.27, 7.55, 31.29], [-5.02, 6.67, 30.71], [0.93, 5.83, 30.19], [0.59, 3.75, 29.34], [-1.13, 6.2, 29.32], [2.75, 3.16, 29.25], [-3.31, 6.79, 29.25], [0.93, 5.79, 28.41], [-5.01, 6.7, 27.88], [-0.33, 7.49, 27.38], [2.05, 4.06, 27.12], [-0.32, 4.96, 26.83]], "largest_force_eV_per_A": 0.074}, "notes_on_the_results": {"warnings": ["The joined cell has rearranged, moving an atom of O in HfO₂ by 1.6 Å, and another search could end elsewhere.", "The crystals have begun to react or mix, and the values include that. These atoms have lost at least half of their shortest bonds to their own crystal, and are bonded to the other: 2 O of HfO₂ (from Hf to V)."]}, "run_times": ["structure search with the learned potential PET-MAD and D3 (222 atoms): 676 s on 16 vCPUs (AMD EPYC).", "r²SCAN+rVV10 potentials and edges of a bulk crystal in our DFT code (6 atoms): 4 s on 16 vCPUs (AMD EPYC).", "HSE06 band edges of a bulk crystal in our DFT code (6 atoms): 7 s on 16 vCPUs (AMD EPYC).", "r²SCAN+rVV10 relaxation of a slab in our DFT code, 7 runs (90 to 222 atoms): 54 to 2,776 s each on 16 vCPUs (AMD EPYC, Intel Xeon).", "r²SCAN+rVV10 single point of a slab in our DFT code, 3 runs (222 atoms): 394 to 446 s each on 60 vCPUs (AMD EPYC, Intel Xeon).", "r²SCAN+rVV10 single point of a slab in our DFT code, 4 runs (90 to 132 atoms): 42 to 120 s each on 16 vCPUs (AMD EPYC)."]}